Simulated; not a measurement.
{"property": "local vibrational modes of a defect", "host": "4H-SiC", "formula": "SiC", "defect": "Mg on a site of Si paired with Ti on a site of Si", "symbol": "Mg_Si–Ti_Si", "charge": "-1", "space_group_of_the_host": "P6_3mc", "series": ["Local modes of Mg on a site of Si paired with another defect, in 4H-SiC", "Local modes of Mg_Si–Ti_Si in 4H-SiC, by charge", "Local modes of Mg_Si–Ti_Si(-1) across hosts"], "method": "Every value is calculated by DFT, and not measured, in the plane-wave PAW program VASP 6.6.1, and is in the meta-GGA r²SCAN unless it's under another method's name. The cell has 96 sites, on the lattice of r²SCAN in our DFT code, with one mean-value k-point, a cutoff of 500 eV and the PAW files C_GW_new, Mg, Si and Ti_sv_GW. Its charge has a uniform background, and its forces no correction for that. Each run began with a rough one in PBEsol, from neutral atoms, whose mismatch in charge can set off a BRMIX warning there. The form and spin that it starts from were the lowest at this charge in HSE06, in a search of many sites, shapes and spins in our DFT code, on an earlier build, in which this charge is stable for some Fermi levels. That leaves out states whose carrier spreads into the host's bands. Such a search misses a lower form in about 4% of cases. r²SCAN relaxed that start, and moved the light atom (Mg#1) by ±0.02 Å along three axes. The other force constants began as the perfect supercell's in r²SCAN, with guessed springs for new bonds. Those that a local mode needs were then calculated, by further moves along it, until at least 95% of it lay along calculated moves. That analysis is by our own code. To compare methods, the screened hybrid HSE06 and the GGAs PBEsol and RPBE were each set to relax the defect in that cell, and to move it there along the highest of those modes, up to three (only the highest of a degenerate set), allowing for a small change in their shape. All keep that one lattice. Each method's own would change its values. There is no dispersion term, spin–orbit coupling, temperature or zero-point expansion of the lattice.", "lab_check": "For modes of heavier atoms, r²SCAN passed a check against 45 measured lines in semiconductors, with none in an oxide. It found no mode for one. Its harmonic values of the rest were 2.0% off on average and 9% at worst, and its changes between defects in one host were 8% off, with the right sign in 269 of the 270 that were over 3%. HSE06 was about 2% off, and PBEsol and RPBE 3 to 4% too low. Over both H and heavier atoms, 45 isotope shifts were 4.6% off. Most of the measured lines were read in abstracts, reviews and tables, and no mode in a gap of the host's bands was among them.", "known_error": "In 95 defects in oxides, nitrides and other crystals with wide gaps, a cell of about twice this size changed local modes by 0.5% on average and 2.6% at most, but for one that relaxed otherwise. A 2×2×2 k-mesh changed those of about 120 defects by 0.2% on average and 3% at most. Harder PAW files at 950 eV changed 115 defects' modes by 0.5% on average and 7% at most. Moving every atom changed three defects' by at most 0.2%. A mode near a band's edge can count as local in one cell and not in another, and one can be missed if it's weakly localised, above all in a gap, or if it lies mostly on a displaced neighbour. Under 1,000 cm⁻¹ HSE06's values, which come from its forces, are now and then rough. ", "definitions": "A local mode here lies outside the perfect crystal's phonon bands (over 1% above their top, or in a gap and 2.5% clear of them), and has at least 30% of its kinetic energy on the light atoms and their neighbours. The defect's other atoms may have modes of their own, which are given apart, and only where they were calculated and lie over 2% above the bands. The point group is that of the atoms within about 3 Å of the defect, to 0.05 Å. Modes that it makes degenerate are given as one, at their mean, since the cell's shape and its k-points can split them, and can lower the point group too. Wavenumbers are harmonic unless they're called anharmonic, and are for each element's commonest isotope. Whether a mode shows in infrared absorption or Raman scattering isn't calculated. A light atom's force constants and own wavenumbers are with every other atom held, along its three principal axes, and aren't lines of a spectrum. Its quartiles are those of the wavenumbers among which its kinetic energy along that axis is shared once all atoms move. Inside the host's bands these are rough, since they rest mostly on the perfect crystal's force constants, and are no sharp lines. A small v is a vacancy.", "structure_in_r²SCAN": {"shape": "One Ti lies on a 4-fold site of Si, with 4 C at 1.92 to 2.04 Å. One Mg lies on a 4-fold site of Si, with 4 C at 2.06 to 2.15 Å. Those two atoms are 3.06 Å apart.", "point_group": "C1", "atoms_Å": {"Mg#1": "0.000 0.000 0.000", "C#2": "-1.732 0.857 -0.725", "C#3": "1.698 0.961 -0.696", "C#4": "-0.017 -0.034 2.076", "C#5": "-0.022 -2.029 -0.698", "Ti#6": "-1.550 2.640 -0.041", "Si#7": "-1.584 -2.697 0.017", "Si#8": "-0.015 -1.817 -2.539", "C#9": "-1.555 2.638 1.995", "Si#10": "1.538 -2.691 0.018"}, "largest_force_left_eV/Å": 0.005}, "electrons_in_r²SCAN": {"net_spin_μB": 1, "moments_in_the_atoms'_spheres_μB": {"C#3": 0.06, "C#5": 0.29}, "least_gap_within_one_spin_at_the_k_point_eV": 0.37, "energies_of_other_net_spins_above_it_unrelaxed_eV": {"3 μB": 2.73}}, "top_of_the_host's_phonon_bands_in_r²SCAN": "956 cm⁻¹, from the force constants of a perfect cell of 160 sites. Those lack the long-range field of the longest longitudinal optical waves, which may lie higher, or in a gap. Without that field a gap among the optical bands can also close, and a mode in it then isn't listed.", "local_modes": [{"r²SCAN_wavenumber_cm⁻¹": 705, "degeneracy": 1, "lies": "in the gap between the host's phonon bands, from 627 to 740 cm⁻¹", "motion": "It's mostly a motion of other atoms, with under a tenth of its kinetic energy on Mg#1.", "shares_of_its_kinetic_energy": {"C#4": 0.34, "C#9": 0.2, "Ti#6": 0.02, "Mg#1": 0.02}, "moves_for_a_longest_of_1": {"Mg#1": "0.01 -0.02 -0.17", "C#2": "-0.19 0.11 -0.06", "C#3": "0.19 0.12 -0.09", "C#4": "0.01 0.06 1.00", "Ti#6": "0.01 -0.06 0.12", "C#9": "0.00 -0.08 -0.76"}, "changes_of_bonds_with_those_moves": {"Mg#1–C#2": 0.18, "Mg#1–C#3": 0.19, "Mg#1–C#4": 1.17}, "by_method_cm⁻¹": {"r²SCAN": 705, "HSE06": 707, "PBEsol": 687, "RPBE": 693}, "methods'_range_as_%_of_their_mean": 2.8}, {"r²SCAN_wavenumber_cm⁻¹": 698, "degeneracy": 1, "lies": "in the gap between the host's phonon bands, from 627 to 740 cm⁻¹", "motion": "It's mostly a motion of other atoms, with under a tenth of its kinetic energy on Mg#1.", "shares_of_its_kinetic_energy": {"C#3": 0.55, "Mg#1": 0.07}, "moves_for_a_longest_of_1": {"Mg#1": "-0.20 -0.09 0.10", "C#2": "0.06 -0.04 0.01", "C#3": "0.80 0.50 -0.34", "C#4": "0.01 0.00 -0.08", "Ti#6": "0.04 0.03 -0.04", "C#9": "0.01 0.03 0.15"}, "changes_of_bonds_with_those_moves": {"Mg#1–C#2": -0.18, "Mg#1–C#3": 1.24, "Mg#1–C#4": -0.18}, "isotopes_in_r²SCAN": [{"change": "²⁶Mg in place of ²⁴Mg at Mg#1", "wavenumber_cm⁻¹": 696, "shift_cm⁻¹": -1.7}, {"change": "¹³C in place of ¹²C at C#3", "wavenumber_cm⁻¹": 681, "shift_cm⁻¹": -16.0}], "by_method_cm⁻¹": {"r²SCAN": 698, "HSE06": 702, "PBEsol": 666, "RPBE": 677}, "methods'_range_as_%_of_their_mean": 5.4}, {"r²SCAN_wavenumber_cm⁻¹": 678, "degeneracy": 1, "lies": "in the gap between the host's phonon bands, from 627 to 740 cm⁻¹", "motion": "It's mostly a motion of other atoms, with under a tenth of its kinetic energy on Mg#1.", "shares_of_its_kinetic_energy": {"C#2": 0.59, "Mg#1": 0.08, "Ti#6": 0.07}, "moves_for_a_longest_of_1": {"Mg#1": "0.21 -0.09 0.12", "C#2": "-0.67 0.72 -0.17", "C#4": "-0.01 -0.01 -0.13", "Ti#6": "0.00 -0.16 -0.06", "Si#8": "-0.01 0.04 -0.03", "C#9": "0.00 -0.02 0.18"}, "changes_of_bonds_with_those_moves": {"Mg#1–C#2": 1.18, "Mg#1–C#4": -0.25}, "isotopes_in_r²SCAN": [{"change": "²⁶Mg in place of ²⁴Mg at Mg#1", "wavenumber_cm⁻¹": 676, "shift_cm⁻¹": -2.0}, {"change": "¹³C in place of ¹²C at C#2", "wavenumber_cm⁻¹": 662, "shift_cm⁻¹": -16.2}], "by_method_cm⁻¹": {"r²SCAN": 678, "HSE06": 675, "PBEsol": 660, "RPBE": 666}, "methods'_range_as_%_of_their_mean": 2.8}, {"r²SCAN_wavenumber_cm⁻¹": 650, "degeneracy": 1, "lies": "in the gap between the host's phonon bands, from 627 to 740 cm⁻¹", "motion": "It's mostly a motion of other atoms, with under a tenth of its kinetic energy on Mg#1.", "shares_of_its_kinetic_energy": {"C#5": 0.54, "Si#7": 0.07, "Si#8": 0.07, "Si#10": 0.07, "Mg#1": 0.03}, "moves_for_a_longest_of_1": {"Mg#1": "-0.02 0.13 0.07", "C#3": "0.05 0.02 -0.02", "C#5": "-0.01 -0.94 -0.34", "Si#7": "0.14 0.19 -0.04", "Si#8": "0.00 0.10 0.22", "Si#10": "-0.13 0.19 -0.04"}, "changes_of_bonds_with_those_moves": {"Mg#1–C#4": -0.1, "Mg#1–C#5": 1.15}, "isotopes_in_r²SCAN": [{"change": "²⁶Mg in place of ²⁴Mg at Mg#1", "wavenumber_cm⁻¹": 650, "shift_cm⁻¹": -0.6}, {"change": "¹³C in place of ¹²C at C#5", "no_value": "It then mixes with other modes, or no longer counts as local."}]}], "light_atoms_in_r²SCAN": [{"atom": "Mg#1", "neighbours_Å": {"C#2": 2.064, "C#3": 2.071, "C#4": 2.076, "C#5": 2.145}, "principal_axes": [{"axis": "-0.93 0.22 -0.28", "force_constant_eV/Å²": 14.1, "own_wavenumber_cm⁻¹": 400, "quartiles_cm⁻¹": [240, 320, 470]}, {"axis": "0.34 0.28 -0.90", "force_constant_eV/Å²": 12.8, "own_wavenumber_cm⁻¹": 381, "quartiles_cm⁻¹": [220, 290, 410]}, {"axis": "0.12 0.93 0.34", "force_constant_eV/Å²": 10.4, "own_wavenumber_cm⁻¹": 343, "quartiles_cm⁻¹": [240, 290, 380]}]}], "bonds_by_method_Å": {"mean from Mg#1 to C#2, C#3, C#4 and C#5": {"r²SCAN": 2.089, "HSE06": 2.096, "PBEsol": 2.09, "RPBE": 2.088}}, "host_crystal": {"primitive_cell_Å": ["3.0779 0.0000 0.0000", "-1.5390 2.6655 0.0000", "0.0000 0.0000 10.0772"], "supercell_matrices": {"96 sites": [[4, 2, 0], [-2, 2, 0], [1, 2, 1]]}}, "run_times": ["r²SCAN relaxation, force constants and local modes, in VASP, in the small cell (96 atoms): 7,136 s on 16 vCPUs (Intel Xeon).", "HSE06 relaxation and displacements, in VASP, in the small cell (96 atoms): 3,076 s on 32 vCPUs (Intel Xeon).", "PBEsol relaxation and displacements, in VASP, in the small cell (96 atoms): 508 s on 16 vCPUs (Intel Xeon).", "RPBE relaxation and displacements, in VASP, in the small cell (96 atoms): 696 s on 16 vCPUs (Intel Xeon).", "r²SCAN single point at another spin, in VASP, in the small cell (96 atoms): 458 s on 16 vCPUs (Intel Xeon)."]}